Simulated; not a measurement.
{"title": "Diffusion of F through NbC, as an interstitial", "series": ["F in conducting carbides, between the sites", "Light impurities in NbC, between the sites"], "method": "Plane-wave PAW DFT in VASP 6.6.1, in a neutral periodic cell of the ideal crystal, of fixed size, with no spin–orbit coupling. The supercells have no spin, though PBEsol tested the guest's main structures for a moment. The learned potentials PET-OMat-S 1.0 and PET-MAD-S 1.6 proposed structures and shaped the optimiser's steps, and give none of the values. r²SCAN relaxed them with quicker settings: a coarse 2×2×2 k-mesh, a smearing of 0.2 eV, a cutoff of 400 eV, and softer PAW datasets, some with fewer semicore shells. Those also gave the guest's force constants, by central differences with the host held still. Its final energies are single points at 500 eV, with the recommended or harder datasets, on a 5×5×5 mesh in the coarse mesh's density (Harris's energy), extrapolated from a smearing of 0.1 eV to none. For those each structure was given any symmetry that it had within 0.1 Å, and stretched to those datasets' lattice, which was relaxed at 800 eV. r²SCAN+rVV10, PBEsol and RPBE gave single points at those structures on the coarse mesh, stretched to each one's own lattice (for r²SCAN+rVV10 only to first order, by the pressure), and take r²SCAN's correction for the mesh and its force constants. Each relaxed its own gases and elements.", "search": "Between them the potentials found 23 forms and tried 194 paths. r²SCAN's runs on those that could matter numbered 24 for single points, 3 for relaxations and 10 for searches for saddles. Each new saddle that converged was followed down to its ends. Twenty random cases were searched again, harder and from another seed but with the same potentials. They gave no path that was over 0.02 eV (1%) lower. The guest may push out a host atom that stays near, but the crystal has no other defect. In a real film, grain boundaries are often much faster than the lattice.", "definitions": "A migration barrier is the highest saddle of the lowest path found on which the guest can travel without end in those directions, over its lowest form. Directions are on the conventional cell's three axes. The diffusivity is a lone interstitial's, from harmonic transition-state theory for each hop found, summed over the crystal's network of them. It counts only the guest's own vibrations, and leaves out the host's, tunnelling, recrossing, expansion, melting and changes of phase. The theory fails where a barrier is under a few kT, and an error of 0.1 eV is 0.75 decades at 400 °C. The activation energy and D₀ are those of the tangent to ln D against 1/kT. The permeability is the interstitials' steady flux times a film's thickness, with 1 bar of each named gas on one side and no guest on the other. It assumes a dilute solution, surfaces in equilibrium with the gases, and that no compound of the guest forms, so under a reactive gas it's only a coefficient, to be scaled down to the guest's real activity. A relaxation volume is the defect's swelling of the crystal at a fixed shape: the rise in the cell's pressure times its volume, over the bulk modulus for an even scaling of the perfect crystal. A free crystal's can differ much where the crystal is anisotropic or its atoms shift under pressure, and a small one even in sign. The strain energy is roughly what the even swelling would release, and hasn't been taken off.", "known_errors": "We found no sound measurement for this sort of guest and host, so these values are unchecked. In tests, a still finer mesh moved barriers by up to 0.04 eV (3%) in eight cases, harder datasets at 600 eV by up to 0.01 eV (1%) in six, and a self-consistent density by as much in five. The fine mesh's own correction can be 0.2 eV (about 10%), so the path that the coarse one chose may not be quite the lowest. The cell's size wasn't tested. Relaxation volumes come from the coarse mesh, and were up to 12% off for five interstitials, and probably about 20% for copper's vacancy, though one doubtful test gave 50%. A hop that seemed to lie well under the highest had only one single point, which can miss its top.", "host": {"name": "NbC", "structure": "rock salt", "space_group": "Fm-3m (225)", "r²SCAN lattice constants, Å": [4.479, 4.479, 4.479], "r²SCAN bulk modulus, under a uniform stretch with no relaxation, GPa": 312, "supercell": "128 sites, about 13 Å or more from their images", "formation energy, eV per atom": {"r²SCAN": -0.69, "r²SCAN+rVV10": -0.7, "PBEsol": -0.64, "RPBE": -0.61}, "r²SCAN mean Bader charges, e": {"Nb": 1.81, "C": -1.81}}, "traps": "In r²SCAN, the C vacancy binds this guest by 4.11 eV. In r²SCAN, the Nb vacancy binds this guest by 3.51 eV. That vacancy isn't a plain one: with the guest a host atom leaves its site. With vacancies in equilibrium, r²SCAN has at most about 10^-28 of the guests as interstitials at 400 °C. So a measured diffusivity would be that much lower, unless the guest moves faster with vacancies, which wasn't calculated. Such traps lower the effective diffusivity, but not the steady permeation by interstitials.", "values": {"migration barrier in all three dimensions, eV": {"static": {"r²SCAN": 2.11, "r²SCAN+rVV10": 2.07, "PBEsol": 2.22, "RPBE": 2.14}, "with zero-point energies": {"r²SCAN": 2.12, "r²SCAN+rVV10": 2.09, "PBEsol": 2.23, "RPBE": 2.15}}, "agreement": "r²SCAN, r²SCAN+rVV10, PBEsol and RPBE put the lowest static barrier from 2.07 to 2.22 eV, a spread of 7% of r²SCAN's value.", "diffusivity": {"log₁₀ D, with D in m²/s": {"100 °C": {"r²SCAN": -36.8, "r²SCAN+rVV10": -36.3, "PBEsol": -38.2, "RPBE": -37.3}, "400 °C": {"r²SCAN": -24.1, "r²SCAN+rVV10": -23.9, "PBEsol": -24.9, "RPBE": -24.4}, "800 °C": {"r²SCAN": -18.3, "r²SCAN+rVV10": -18.1, "PBEsol": -18.7, "RPBE": -18.4}}, "activation energy at 400 °C, eV": {"r²SCAN": 2.09, "r²SCAN+rVV10": 2.06, "PBEsol": 2.21, "RPBE": 2.13}, "log₁₀ D₀ at 400 °C, with D₀ in m²/s": {"r²SCAN": -8.5, "r²SCAN+rVV10": -8.5, "PBEsol": -8.3, "RPBE": -8.4}}, "log₁₀ of the permeability, in atoms m⁻¹ s⁻¹": {"under F₂": {"100 °C": {"r²SCAN": -28.0, "r²SCAN+rVV10": -27.5, "PBEsol": -34.2, "RPBE": -35.5}, "400 °C": {"r²SCAN": -7.6, "r²SCAN+rVV10": -7.4, "PBEsol": -11.1, "RPBE": -11.8}, "800 °C": {"r²SCAN": 1.9, "r²SCAN+rVV10": 2.1, "PBEsol": -0.2, "RPBE": -0.7}}, "under HF and H₂": {"100 °C": {"r²SCAN": -65.4, "r²SCAN+rVV10": -64.9, "PBEsol": -71.3, "RPBE": -71.2}, "400 °C": {"r²SCAN": -28.5, "r²SCAN+rVV10": -28.2, "PBEsol": -31.8, "RPBE": -31.7}, "800 °C": {"r²SCAN": -11.3, "r²SCAN+rVV10": -11.1, "PBEsol": -13.3, "RPBE": -13.4}}}}, "the lowest form, in r²SCAN": {"form": "The guest is on a site of C, 0.35 Å from its centre. An atom of C (2.5 Å from the guest) lies off the sites, or shares one.", "guest's nearest atoms' distances, Å": {"Nb": [2.3, 2.3, 2.32, 2.63, 2.63, 2.74], "C": [2.52, 2.9, 2.91, 2.91]}, "guest's Bader charge, e": -0.89, "guest's Bader volume, Å³": 9.7, "quanta of the guest's vibrations, meV": [29, 31, 39], "relaxation volume, Å³": 11.8, "strain energy of the fixed cell, eV": 0.09, "atoms around the guest (x y z from it, Å)": "Nb -0.19 -2.28 0.20; Nb -0.19 0.20 -2.28; Nb 2.30 0.21 0.21; C -1.74 1.29 1.29; Nb -0.14 0.27 2.61; Nb -0.14 2.61 0.27; Nb -2.74 0.00 0.00; C -0.18 -2.05 -2.05; C 2.06 -2.04 0.20; C 2.06 0.20 -2.04; C -0.19 2.43 -2.00; C -0.19 -2.00 2.43; C 2.07 0.21 2.45; C 2.07 2.45 0.21; C -2.45 0.18 -2.11; C -2.45 -2.11 0.18; C -2.41 2.29 0.36; C -2.41 0.36 2.29"}, "the highest saddle for travel in all three dimensions, in r²SCAN": {"on a hop in which": "an atom of C moves 1.43 Å", "form": "The guest lies 0.92 Å from the nearest site, which is one of C. Site with no atom of its own within 0.7 Å: C (0.9 Å from the guest). An atom of C (1.8 Å from the guest) lies off the sites, or shares one.", "guest's nearest atoms' distances, Å": {"C": [1.76], "Nb": [2.14, 2.14, 2.14]}, "guest's Bader charge, e": -0.78, "guest's Bader volume, Å³": 7.7, "quanta of the guest's vibrations, meV": [37, 54, 54], "relaxation volume, Å³": 13.6, "strain energy of the fixed cell, eV": 0.12, "atoms around the guest (x y z from it, Å)": "C 1.01 -1.01 1.01; Nb -1.99 -0.57 0.57; Nb 0.57 -0.57 -1.99; Nb 0.57 1.99 0.57; C -1.75 -0.54 -1.75; C -1.75 1.75 0.54; C 0.54 1.75 -1.75; Nb -1.72 1.72 -1.72; Nb 0.51 -2.95 0.51; Nb 0.51 -0.51 2.95; Nb 2.95 -0.51 0.51; C 0.53 1.72 2.78; C 0.53 -2.78 -1.72; C 2.78 1.72 0.53; C 2.78 -0.53 -1.72; C -1.72 -2.78 0.53; C -1.72 -0.53 2.78"}, "path": {"about": "These hops can be repeated without end, with any steps between forms that differ by under 0.35 Å, which are taken to have no barrier and aren't listed. Energies here are r²SCAN's with the quicker settings, which can be 0.1 eV or more off, over form A, which is the lowest. A form with no energy wasn't fully relaxed in DFT, and its shape may be a learned potential's.", "forms": {"A": {"energy, eV": 0.0, "form": "The guest is on a site of C, 0.35 Å from its centre. An atom of C (2.5 Å from the guest) lies off the sites, or shares one.", "guest's nearest atoms' distances, Å": {"Nb": [2.3, 2.3, 2.32, 2.63, 2.63, 2.74], "C": [2.52, 2.9, 2.91, 2.91]}}, "B": {"energy, eV": 0.14, "form": "The guest is on a site of C, 0.42 Å from its centre. An atom of C (2.5 Å from the guest) lies off the sites, or shares one.", "guest's nearest atoms' distances, Å": {"Nb": [2.27, 2.27, 2.29, 2.59, 2.77, 2.77], "C": [2.46, 2.82, 2.87, 2.87]}}, "C": {"energy, eV": 2.2, "form": "The guest lies 0.94 Å from the nearest site, which is one of C.", "guest's nearest atoms' distances, Å": {"C": [1.56]}}, "D": {"energy, eV": null, "form": "The guest lies 1.95 Å from the nearest site, which is one of C.", "guest's nearest atoms' distances, Å": {"Nb": [2.15, 2.15, 2.16, 2.16], "C": [2.18, 2.18, 2.18, 2.18]}}}, "hops": [{"from": "A", "to": "B", "top, eV": null, "note": "No saddle was shown to join these forms. The path is a learned potential's or a straight one, which DFT checked only by single points."}, {"from": "B", "to": "C", "in which": "an atom of C moves 1.43 Å", "top, eV": 2.33}, {"from": "C", "to": "D", "in which": "the guest moves 1.01 Å", "top, eV": 2.32}, {"from": "D", "to": "C", "in which": "the guest moves 1.01 Å", "top, eV": 2.32}, {"from": "C", "to": "B", "in which": "an atom of C moves 1.43 Å", "top, eV": 2.33}, {"from": "B", "to": "A", "top, eV": null, "note": "No saddle was shown to join these forms. The path is a learned potential's or a straight one, which DFT checked only by single points."}, {"from": "A", "to": "A", "top, eV": null, "note": "No saddle was shown to join these forms. The path is a learned potential's or a straight one, which DFT checked only by single points."}]}, "notes_on_the_results": {"doubts": ["At a limiting saddle it's mostly the host's atoms that move, so its prefactor assumes a quantum of 20 meV for them."]}, "run_times": ["a perfect crystal, relaxed in r²SCAN in VASP, 4 runs (1 to 2 atoms): 56 to 140 s each on 32 vCPUs (AMD EPYC, Intel Xeon).", "a perfect crystal, relaxed in PBEsol in VASP, 3 runs (1 to 2 atoms): 43 to 53 s each on 32 vCPUs (AMD EPYC, Intel Xeon).", "a perfect crystal, relaxed in RPBE in VASP, 3 runs (1 to 2 atoms): 35 to 64 s each on 32 vCPUs (AMD EPYC, Intel Xeon).", "a perfect crystal, relaxed in r²SCAN+rVV10 in VASP, 3 runs (1 to 2 atoms): 68 to 127 s each on 32 vCPUs (AMD EPYC).", "a reference gas, relaxed in r²SCAN in VASP, with its vibrations, 3 runs (2 atoms): 197 to 355 s each on 16 vCPUs (AMD EPYC, Intel Xeon).", "a reference gas, relaxed in PBEsol in VASP, with its vibrations, 3 runs (2 atoms): 142 to 195 s each on 16 vCPUs (AMD EPYC, Intel Xeon).", "a reference gas, relaxed in RPBE in VASP, with its vibrations, 3 runs (2 atoms): 90 to 153 s each on 16 vCPUs (AMD EPYC).", "a reference gas, relaxed in r²SCAN+rVV10 in VASP, with its vibrations, 3 runs (2 atoms): 550 to 829 s each on 16 vCPUs (AMD EPYC).", "single points in r²SCAN and r²SCAN+rVV10 in VASP, with Bader charges by critic2, and r²SCAN's levels on the fine mesh, 6 runs (128 to 129 atoms): 3,920 to 10,210 s each on 32 vCPUs (AMD EPYC, Intel Xeon).", "a PBEsol single point in VASP, on the coarse mesh, 6 runs (128 to 129 atoms): 1,109 to 1,615 s each on 16 vCPUs (AMD EPYC, Intel Xeon).", "a RPBE single point in VASP, on the coarse mesh, 6 runs (128 to 129 atoms): 1,152 to 2,180 s each on 16 vCPUs (AMD EPYC, Intel Xeon).", "a search for forms and paths with the learned potential PET-OMat-S 1.0, which only proposes structures (129 atoms): 1,726 s on 8 vCPUs (AMD EPYC).", "a search for forms and paths with the learned potential PET-MAD-S 1.6, which only proposes structures (129 atoms): 4,767 s on 8 vCPUs (Intel Xeon).", "the choice of the next runs, with any further paths from the learned potential PET-OMat-S 1.0, 12 runs: 2 to 41 s each on 4 vCPUs (AMD EPYC, Intel Xeon).", "a r²SCAN single point in VASP, to screen a proposed structure, 24 runs (129 atoms): 598 to 1,451 s each on 16 vCPUs (AMD EPYC, Intel Xeon).", "a r²SCAN relaxation in VASP, with the guest's force constants, 3 runs (129 atoms): 2,243 to 3,728 s each on 32 vCPUs (AMD EPYC).", "a r²SCAN search for a saddle in VASP, with the guest's force constants and a descent to its ends, 8 runs (129 atoms): 1,635 to 9,659 s each on 32 vCPUs (AMD EPYC, Intel Xeon).", "a r²SCAN search for a saddle in VASP, from an elastic band, with the guest's force constants and a descent to its ends, 2 runs (129 atoms): 10,761 to 27,378 s each on 32 vCPUs (AMD EPYC, Intel Xeon).", "PBEsol single points in VASP, with and without spin, 2 runs (129 atoms): 2,175 to 2,353 s each on 16 vCPUs (AMD EPYC)."]}